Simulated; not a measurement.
{"formula": "Ge(NH3)2F4", "space_group": "P2_1/c", "property": "effective masses", "method": {"name": "r²SCAN+rVV10 without spin–orbit coupling or phonons, as the bare bands' conductivity masses, averaged over each edge's carriers at 300 K", "program": "The DFT code and BoltzTraP2 26.3.1"}, "notes": ["A carrier's mass is the harmonic mean over directions.", "The distance to the next band is the least at one k-point, among the states within 0.1 eV of the edge.", "Coordinates of k are in the reciprocal axes of the conventional cell.", "The remaining notes are on the crystal's structure and ground state.", "In a crystal of molecules, the gap in r²SCAN+rVV10 was typically 35 to 45% narrower than by G₀W₀ in our tests."], "caution": "Some of these results are doubtful; see the notes after them.", "values": {"electron_mass_mₑ": 0.55, "electron_masses_by_direction_mₑ": {"at 2° from [101]": 0.47, "across that direction": 0.6}, "electron_density_of_states_mass_mₑ": 0.55, "effective_density_of_conduction_states_at_300_K_per_cm3": 1e+19, "conduction_bottom_at": "Γ", "distance_to_the_next_conduction_band_eV": 1.63, "hole_mass_mₑ": 6.0, "hole_masses_by_direction_mₑ": {"at 7° from [101]": 3.0, "along b": 8.5, "at 21° from [10−1]": 22}, "hole_density_of_states_mass_mₑ": 7.5, "effective_density_of_valence_states_at_300_K_per_cm3": 5.2e+20, "valence_top_at": "Γ", "distance_to_the_next_valence_band_eV": 0.01}, "structure": {"cell": {"a": 5.044, "b": 7.233, "c": 6.466, "beta": 98.59}, "sites": [["Ge", "2a", 0, 0, 0], ["N", "4e", 0.2485, 0.0412, 0.2586], ["H", "4e", 0.2056, 0.5534, 0.8666], ["H", "4e", 0.232, 0.1727, 0.3134], ["H", "4e", 0.4403, 0.0194, 0.2294], ["F", "4e", 0.1186, 0.736, 0.5026], ["F", "4e", 0.2567, 0.073, 0.8471]], "relaxed_in": "r²SCAN+rVV10", "starting_structure": "a guess, made by putting other elements into another crystal's structure, and relaxing or resizing it with learned potentials"}, "ground_state": {"method": "r²SCAN+rVV10", "program": "dft", "energy_above_hull_meV_per_atom": 0, "magnetic_order": "none"}, "notes_on_the_results": {"notes": ["HSE06 puts the valence top near k = (0.17, 0, 0.33), so the holes' masses may differ from these."], "on_the_method": {"known_error": "We have no test on crystals of molecules or on bands as narrow as its holes', whose masses depend strongly on the functional, and whose real carriers often hop as small polarons."}}, "run_times": {"this_property": ["r²SCAN+rVV10 single point with band energies, 5 runs (26 atoms, 40 k-points): from 8 s (bands at 78 k-points) to 26 s (bands at 320 k-points) on 16 vCPUs (Intel Xeon), summing to 68 s.", "BoltzTraP2, band interpolation and Boltzmann transport (26 atoms, 7 bands, 572 irreducible k-points): 8 s on 4 vCPUs (Intel Xeon).", "Together these used 19 vCPU-minutes."]}}